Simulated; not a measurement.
{"formula": "Pb4CmF11", "space_group": "R3m", "property": "Bader charges", "method": {"name": "r²SCAN, with Bader's analysis of the density", "program": "our DFT code", "known_error": "In our tests on over 100 crystals, our DFT code's and VASP's mean charges of an element differed by 0.01 e in the median, and by about 0.3 e at most, in perchlorates, where our DFT code's match a calculation with all the electrons."}, "notes": ["A Bader charge is not an oxidation state: in a salt it's usually smaller, and in an alloy it also counts how the atoms share the space.", "Our own script averages the atoms' charges, and gives any maximum of the density on a bond between two like atoms of a non-metal or metalloid to those atoms.", "The values leave out spin–orbit coupling.", "The remaining notes are on the crystal's structure and ground state.", "Nearly all the compounds of Cm from which the hull is built are copies of like elements' compounds, so a missing competing phase is likelier than usual.", "Without spin–orbit coupling, the gap in r²SCAN of a halide of Tl or Pb is typically about 10% too narrow.", "With spin–orbit coupling a gap in r²SCAN is usually too narrow, so it needn't be nearer the real one than the gap without.", "r²SCAN can choose the wrong magnetic order, or give one to a crystal that really has none."], "caution": "The crystal's structure or ground state is in some doubt; see the notes after the results.", "values": {"mean_charges_e": {"Pb": 1.62, "Cm": 2.38, "F": -0.81}, "mean_basin_volumes_Å3": {"Pb": 20.6, "Cm": 16.2, "F": 13.9}}, "structure": {"cell": {"a": 4.12, "c": 51.777}, "sites": [["Pb", "3a", 0, 0, 0], ["Pb", "3a", 0, 0, 0.1981], ["Pb", "3a", 0, 0, 0.4002], ["Pb", "3a", 0, 0, 0.5994], ["Cm", "3a", 0, 0, 0.7964], ["F", "3a", 0, 0, 0.0484], ["F", "3a", 0, 0, 0.1058], ["F", "3a", 0, 0, 0.1523], ["F", "3a", 0, 0, 0.2494], ["F", "3a", 0, 0, 0.3516], ["F", "3a", 0, 0, 0.4621], ["F", "3a", 0, 0, 0.5479], ["F", "3a", 0, 0, 0.6494], ["F", "3a", 0, 0, 0.7499], ["F", "3a", 0, 0, 0.844], ["F", "3a", 0, 0, 0.9499]], "relaxed_in": "r²SCAN", "starting_structure": "a guess, made by putting other elements into another crystal's structure, with its cell estimated from like compounds, by learned potentials and a fit to DFT's volumes"}, "ground_state": {"method": "r²SCAN", "program": "our DFT code", "energy_above_hull_meV_per_atom": 33, "magnetic_order": "ferromagnetic", "kind_of_order_is_decided_in_this_method": false}, "notes_on_the_results": {"notes": ["The remaining notes are on the crystal's structure and ground state.", "The crystal's relaxation began in space group Cm with 16 atoms in the primitive cell, and ended within 0.03 Å of the higher symmetry of space group R3m.", "The magnetic order is undecided, since the lowest states are too close to rank with confidence."]}, "run_times": {"this_property": ["Our DFT code, r²SCAN single point with Bader charges (16 atoms, 162 k-points, spin-polarised): 59 s on 16 vCPUs (Intel Xeon)."]}}